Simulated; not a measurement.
{"formula": "SrPdAl5", "space_group": "P4/mmm", "property": "Bader charges", "method": {"name": "r²SCAN, with Bader's analysis of the density", "program": "our DFT code", "known_error": "In our tests on over 100 crystals, our DFT code's and VASP's mean charges of an element differed by 0.01 e in the median, and by about 0.3 e at most, in perchlorates, where our DFT code's match a calculation with all the electrons."}, "notes": ["Sites are numbered by element in the order of the structure's list, and are given only where an element's atoms differ by 0.05 e or more.", "A Bader charge is not an oxidation state: in a salt it's usually smaller, and in an alloy it also counts how the atoms share the space.", "Our own script averages the atoms' charges, and gives any maximum of the density on a bond between two like atoms of a non-metal or metalloid to those atoms.", "Electrons between the atoms, as in an electride, count as an atom's unless the density has a maximum there."], "values": {"mean_charges_e": {"Sr": 1.05, "Pd": -3.54, "Al": 0.5}, "charges_of_unlike_sites_e": {"Al1": -0.37, "Al2": 0.72}, "mean_basin_volumes_Å3": {"Sr": 16.8, "Pd": 34.8, "Al": 17.0}}, "structure": {"cell": {"a": 4.401, "c": 7.052}, "sites": [["Sr", "1a", 0, 0, 0], ["Pd", "1b", 0, 0, 0.5], ["Al", "1c", 0.5, 0.5, 0], ["Al", "4i", 0, 0.5, 0.306]], "relaxed_in": "r²SCAN", "starting_structure": "a guess, made by putting other elements into a known structure and scaling its cell"}, "ground_state": {"method": "r²SCAN", "program": "our DFT code", "energy_above_hull_meV_per_atom": 173, "magnetic_order": "none"}, "run_times": {"this_property": ["Our DFT code, r²SCAN single point with Bader charges (7 atoms, 640 k-points): 12 s on 4 vCPUs (AMD EPYC)."]}}